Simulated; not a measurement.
{"material": "amorphous Al₆₃Si₃₇ oxynitride with 37% N", "family": "silicate, aluminate and oxynitride glasses", "design": {"Al": 63, "Mg": 0, "Sr": 0, "La": 0, "Y": 0, "Sc": 0, "Ta": 0, "Ti": 0, "nitrogen": 37}, "nominal_atomic_percent": {"Al": 26.01, "Si": 15.28, "O": 36.99, "N": 21.72}, "method": "One small cell of this glass, which a learned potential quenched from the melt. r²SCAN in the DFT code relaxed the atoms without spin, in a cell whose volume the potential had set, and HSE06 was run on the result. A gap lies between a cell's highest filled and lowest empty levels at Γ, so tail and defect states count. The formation energy is from the elements' crystals and O₂ and N₂ molecules, with no correction. The quench is many orders of magnitude faster than any real melt's, and the glass has no hydrogen or pores, so a deposited film may be denser or lighter. This composition may crystallise, unmix or lose nitrogen when it is really melted.", "check_against_measurements": "None of these values has been checked against measurements.", "atoms_in_the_cell": {"Al": 21, "N": 17, "O": 30, "Si": 12}, "shows_crystalline_order": false, "formation_energy_ev_per_atom": -2.304, "r2scan_gap_ev": 2.696, "hse06_gap_ev": 3.558, "relaxation": {"converged": true, "steps": 5, "energy_change_ev": -0.081, "largest_force_left_ev_per_angstrom": 0.056}, "structure_from_the_learned_potential": {"cubic_cell_side_angstrom": 9.755, "positions_angstrom": {"Al": [[0.531, 4.626, 3.214], [8.86, 8.391, 1.297], [6.738, 7.988, 8.95], [6.859, 4.158, 1.574], [5.092, 8.479, 6.1], [9.483, 7.095, 8.034], [2.031, 1.768, 2.713], [2.387, 9.005, 4.732], [4.475, 9.607, 8.797], [9.153, 1.998, 1.558], [2.097, 9.292, 1.349], [1.2, 3.059, 5.328], [9.112, 4.624, 0.204], [4.335, 0.507, 3.312], [6.481, 5.202, 8.365], [3.357, 3.914, 7.685], [9.207, 2.299, 7.875], [6.629, 0.853, 1.246], [5.98, 2.218, 8.155], [8.652, 5.041, 6.089], [6.884, 8.776, 3.789]], "N": [[9.719, 2.95, 9.665], [0.94, 1.17, 8.132], [2.514, 9.748, 3.057], [3.078, 6.578, 0.087], [4.039, 0.076, 5.191], [2.909, 3.05, 9.361], [2.804, 5.633, 7.213], [5.753, 7.545, 4.694], [1.451, 8.024, 8.044], [4.987, 4.416, 1.051], [8.747, 4.948, 1.938], [0.711, 2.742, 3.447], [5.299, 4.0, 7.494], [7.599, 1.48, 7.627], [5.916, 0.125, 2.713], [4.65, 1.146, 7.577], [8.1, 7.722, 2.789]], "O": [[1.615, 5.467, 2.1], [9.637, 3.441, 6.516], [0.453, 5.9, 9.406], [6.582, 5.433, 3.04], [8.386, 7.744, 9.461], [2.308, 7.293, 5.027], [4.482, 6.658, 2.388], [2.773, 2.683, 6.261], [7.88, 5.971, 7.551], [5.74, 6.54, 9.438], [1.625, 4.736, 4.83], [0.28, 6.176, 6.525], [8.482, 0.357, 1.237], [9.011, 5.522, 4.33], [7.446, 2.497, 1.824], [5.48, 2.035, 0.193], [1.264, 1.236, 1.15], [7.164, 4.24, 5.617], [4.731, 5.04, 4.779], [0.923, 7.955, 1.243], [9.057, 8.913, 7.201], [7.401, 4.328, 9.552], [3.702, 2.218, 2.221], [6.022, 9.364, 9.698], [3.221, 9.605, 0.156], [5.102, 2.511, 5.228], [6.551, 8.625, 7.248], [4.147, 8.076, 7.674], [7.529, 9.734, 5.155], [1.27, 0.075, 5.767]], "Si": [[5.277, 6.243, 3.788], [0.923, 9.456, 7.313], [1.471, 2.107, 9.423], [7.69, 0.018, 6.74], [8.136, 6.081, 3.047], [1.8, 6.009, 5.87], [1.536, 6.414, 0.824], [4.194, 2.957, 0.783], [2.864, 7.083, 8.159], [4.528, 6.032, 0.864], [5.604, 3.997, 5.721], [4.073, 1.538, 6.092]]}}, "structure_relaxed_by_dft": {"cubic_cell_side_angstrom": 9.755, "positions_angstrom": {"Al": [[0.543, 4.634, 3.221], [8.848, 8.376, 1.295], [6.721, 7.995, 8.947], [6.877, 4.146, 1.588], [5.085, 8.481, 6.096], [9.477, 7.098, 8.024], [2.037, 1.785, 2.719], [2.367, 9.018, 4.742], [4.458, 9.626, 8.814], [9.137, 1.987, 1.519], [2.089, 9.305, 1.354], [1.204, 3.072, 5.338], [9.11, 4.628, 0.202], [4.343, 0.468, 3.31], [6.475, 5.181, 8.372], [3.367, 3.913, 7.697], [9.205, 2.299, 7.884], [6.611, 0.851, 1.26], [5.98, 2.208, 8.151], [8.65, 5.048, 6.07], [6.896, 8.781, 3.792]], "N": [[9.719, 2.955, 9.653], [0.932, 1.17, 8.134], [2.508, 0.004, 3.062], [3.088, 6.585, 0.084], [4.036, 0.073, 5.186], [2.912, 3.046, 9.363], [2.8, 5.635, 7.222], [5.763, 7.537, 4.7], [1.45, 8.019, 8.027], [4.997, 4.42, 1.044], [8.75, 4.924, 1.936], [0.736, 2.756, 3.478], [5.302, 3.989, 7.482], [7.6, 1.484, 7.626], [5.926, 0.119, 2.723], [4.636, 1.149, 7.581], [8.096, 7.711, 2.789]], "O": [[1.626, 5.479, 2.093], [9.646, 3.45, 6.528], [0.459, 5.898, 9.407], [6.589, 5.409, 3.061], [8.374, 7.743, 9.45], [2.323, 7.312, 5.053], [4.51, 6.665, 2.388], [2.772, 2.675, 6.263], [7.872, 5.96, 7.55], [5.746, 6.53, 9.432], [1.637, 4.755, 4.84], [0.271, 6.192, 6.51], [8.478, 0.345, 1.215], [9.018, 5.518, 4.317], [7.444, 2.479, 1.825], [5.479, 2.035, 0.196], [1.253, 1.258, 1.154], [7.169, 4.233, 5.602], [4.731, 5.025, 4.779], [0.922, 7.96, 1.236], [9.057, 8.921, 7.187], [7.401, 4.308, 9.547], [3.696, 2.223, 2.203], [5.995, 9.349, 9.713], [3.199, 9.616, 0.159], [5.117, 2.498, 5.234], [6.547, 8.628, 7.253], [4.14, 8.095, 7.681], [7.516, 9.751, 5.161], [1.267, 0.097, 5.776]], "Si": [[5.289, 6.23, 3.803], [0.911, 9.46, 7.308], [1.473, 2.103, 9.418], [7.683, 0.019, 6.74], [8.139, 6.065, 3.035], [1.802, 6.027, 5.874], [1.541, 6.419, 0.818], [4.196, 2.958, 0.778], [2.868, 7.092, 8.156], [4.531, 6.036, 0.868], [5.616, 3.985, 5.709], [4.082, 1.529, 6.084]]}}, "run_times": ["a learned potential's quench at 7 K/ps in LAMMPS, 4 melts to a run, 4 runs (402 atoms): 4,889 to 5,188 s each on 4 vCPUs (AMD EPYC).", "a learned potential's quench of 6 small cells in LAMMPS (80 atoms): 281 s on 4 vCPUs (AMD EPYC).", "r²SCAN relaxation, 6 runs (80 to 82 atoms): 16 to 31 s each on 16 vCPUs (AMD EPYC, Intel Xeon).", "r²SCAN single point, 6 runs (80 to 82 atoms): 5 to 14 s each on 16 vCPUs (AMD EPYC, Intel Xeon).", "HSE06 single point, 6 runs (80 to 82 atoms): 11 to 37 s each on 16 vCPUs (AMD EPYC, Intel Xeon)."]}